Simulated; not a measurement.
{"series": "Adsorption of the compounds MF3 on bare α-Al₂O₃(0001)", "what_changes": "the central atom M", "about": "These values are gathered from the members' own records, and the series may have further members that aren't given here. A pair of members is compared in the methods that have both. The methods disagree on it if two put it in opposite orders, each by more than any stated margin, and it's otherwise too close to tell if one is within that margin. Signs are counted likewise. A percentage is null where the mean size is within the margin. Agreement between methods doesn't show that they're right.", "quantities": [{"quantity": "adsorption energy, in eV", "methods_and_checks": ["Plane-wave PAW DFT, with one adsorbate in a periodic slab's cell. A learned potential proposed the poses, r²SCAN+rVV10 relaxed the best, and the other functionals took its lowest structure, which they relaxed again on metals and left as it was elsewhere, so another form may be lower in them. Each value is for the lowest structure found in which the adsorbate stays whole, counted from the clean slab and the free adsorbate, and is negative for binding. A member that reacted in every start, or in effect in its lowest structure, is missing. Reactions weren't searched for and no barrier was calculated, so a member with no remark on a lower product may be only metastable too. Members can also differ in their cell, as each one's coverage shows, and unlike surfaces in their slab's thickness and in how fully they're ended."], "members": [{"member": "BF3", "note": "0.7 per nm²; F bonded to the surface's Al at 1.76 Å, with 1 B–F bond much stretched; its class is unchecked against measurements; its own record has a doubt", "r²SCAN+rVV10": -1.79, "rev-vdW-DF2": -1.55, "RPBE-D3": -1.36, "HSE06-D3": -1.63, "ωB97M-V": -1.74}, {"member": "NF3", "note": "0.7 per nm²; N bonded to the surface's Al at 2.15 Å; the search also met a lower product of a reaction, at -6.69 eV in r²SCAN+rVV10; its class is unchecked against measurements", "r²SCAN+rVV10": -0.6, "rev-vdW-DF2": -0.46, "RPBE-D3": -0.34, "HSE06-D3": -0.56, "ωB97M-V": -0.57}, {"member": "ClF3", "note": "0.7 per nm²; F bonded to the surface's Al at 1.83 Å; the search also met a lower product of a reaction, at -4.70 eV in r²SCAN+rVV10; its class is unchecked against measurements", "r²SCAN+rVV10": -1.26, "rev-vdW-DF2": -1.08, "RPBE-D3": -0.94, "HSE06-D3": -1.11, "ωB97M-V": -1.21}], "agreement": {"margin": 0.05, "all methods": {"on_each_member's_sign": {"agree": 3, "disagree": 0}, "on_each_pair's_order": {"agree": 3, "disagree": 0}}, "rev-vdW-DF2 against r²SCAN+rVV10": {"on_each_member's_sign": {"agree": 3, "disagree": 0}, "on_each_pair's_order": {"agree": 3, "disagree": 0}, "mean_difference": 0.187, "mean_absolute_difference_as_percent_of_the_mean_size": 15.3, "mean_absolute_difference_in_changes_between_members_as_percent_of_their_mean_size": 8.4}, "RPBE-D3 against r²SCAN+rVV10": {"on_each_member's_sign": {"agree": 3, "disagree": 0}, "on_each_pair's_order": {"agree": 3, "disagree": 0}, "mean_difference": 0.337, "mean_absolute_difference_as_percent_of_the_mean_size": 27.7, "mean_absolute_difference_in_changes_between_members_as_percent_of_their_mean_size": 14.3}, "HSE06-D3 against r²SCAN+rVV10": {"on_each_member's_sign": {"agree": 3, "disagree": 0}, "on_each_pair's_order": {"agree": 3, "disagree": 0}, "mean_difference": 0.117, "mean_absolute_difference_as_percent_of_the_mean_size": 9.6, "mean_absolute_difference_in_changes_between_members_as_percent_of_their_mean_size": 10.1}, "ωB97M-V against r²SCAN+rVV10": {"on_each_member's_sign": {"agree": 3, "disagree": 0}, "on_each_pair's_order": {"agree": 3, "disagree": 0}, "mean_difference": 0.0433, "mean_absolute_difference_as_percent_of_the_mean_size": 3.6, "mean_absolute_difference_in_changes_between_members_as_percent_of_their_mean_size": 1.7}}}]}